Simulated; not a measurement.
{"material": "R-3m MoB₂(10-14) on P-4m2 AlGaAs₂(100) [zincblende (110)]", "family": "metals on semiconductors and insulators", "design": {"substrate": "AlGaAs2", "film": "MoB2", "fit": 1}, "method": "One abrupt interface between two stoichiometric slabs in vacuum, at 0 K, with the film strained to the substrate. Indices are on the axes of each space group's standard setting. Each crystal was relaxed beforehand in r²SCAN+rVV10 in VASP. The learned potential PET-MAD ranked its faces and endings, and with D3 chose the arrangement, and but for magnetic metals and some other magnets set the film's thinning and inner displacements and each slab's far face, which DFT holds as they are. r²SCAN+rVV10 in our DFT code (PAW, 480 eV, dipole correction) relaxed up to 6 Å on each side of the interface, and the same atoms of each slab alone, for up to three pairs of endings. The values are those of the pair with the highest work of separation less the cost of its two cuts, which is the potential's less what the bare slabs gain in DFT. Band edges are those of the unstrained bulk crystals in HSE06, plus any spin–orbit shift from r²SCAN in VASP, lined up by the atoms' potentials in each slab's middle, and followed to the interface along any field there.", "check_against_measurements": {"summary": "The barriers were compared with published measurements on 249 pairs, whatever face was measured and with a pair's two barriers related by its measured gap, and were 0.45 eV off for electrons and 0.53 for holes (root mean square), with the largest misses on wide gaps. Their differences between two substrates under one metal beat predicting none, though for electrons only narrowly without the gaps of over 5 eV, but those between two metals on one substrate didn't: they were 0.44 eV off against 0.38, though 70% of those measured at 0.2 eV or more had the right sign. The works were compared with those of 62 pairs, mostly from liquid drops on ceramics or glass and then raised by 28% (the median by which the solid metals' calculated surface energies exceed their liquids' measured surface tensions), and were 0.76 J/m² too high on average, most of all on nitrides, SiC and diamond, and their differences were worse than predicting none (1.04 against 0.54 J/m²). The dipole is unchecked. Where two metals' barriers were calculated to differ by 0.65 eV or more, the measured difference was typically a third of that, so a ranking of metals is the calculation's, and may not hold in real contacts. The 25 electron barriers that were calculated at 0.6 eV or less, with 1.5 eV or more for holes, were 0.5 eV too low on average. About a fifth of the library was added after this comparison: most of its magnets, ordered alloys and semimetals, every crystal of over 24 atoms, and those with Pr, Nd or a noble gas. Eleven electron barriers with those metals, seven of them Cr's, were then 0.77 eV off, or 0.43 without Cr on BN, which was 2.2 eV too low. Three more were stopped unfinished.", "properties": {"electron barrier": {"bar": "missed, with an error in a change of substrate of 0.63 eV, against a bar of 0.40 and 1.31 for predicting no change", "least_change_taken_as_resolved": "0.65 eV"}, "hole barrier": {"bar": "missed, with an error in a change of substrate of 0.80 eV, against a bar of 0.40 and 1.71 for predicting no change", "least_change_taken_as_resolved": "0.8 eV"}}, "failed": {"a barrier's change between two metals on one substrate": "an error of 0.44 eV, against a bar of 0.40 and 0.38 for predicting no change", "work of separation": "an error in a change of 1.04 J/m², against a bar of 0.45 and 0.54 for predicting no change"}}, "known_limit": "Against measurements of liquid metals on crystals with a gap, this method's works of separation did worse than predicting no change. They are those of ideal, clean faces, and can be many times the measured ones, above all on diamond, SiC and nitrides.", "warnings": ["Under this face, AlGaAs₂'s ordered cell has planes with unlike shares of Ga and Al, where a random alloy's are alike. So its bare levels and the values belong to this ordering and ending, and needn't be the alloy's.", "AlGaAs₂ is a small ordered cell, which stands for a crystal whose mixed atoms are usually disordered. Its gap and band edges may differ from a random one's by a few tenths of an eV.", "Nothing tests how far the two crystals would react in time, or whether this interface could be grown. Other faces, endings or oxygen contents can give very different values."], "substrate": {"formula": "AlGaAs2", "space_group": "P-4m2", "lattice_lengths_A": [3.996, 3.996, 5.672], "face": "(100)", "cells_in_the_ending": 1, "outer_planes_before_relaxing": "AlAs, GaAs at 2.0 Å", "on_the_relaxed_bare_face": "each element's outermost atom lies at a depth of 0.0 Å for As, 0.7 Å for Al and 2.2 Å for Ga", "hse06_gap_eV": 1.75, "r2scan_rvv10_gap_without_spin_orbit_coupling_eV": 1.46, "spin_orbit_coupling_included": true, "bare_ionisation_energy_eV": 5.41, "bare_electron_affinity_eV": 3.66}, "film": {"formula": "MoB2", "space_group": "R-3m", "lattice_lengths_A": [3.009, 3.009, 20.905], "face": "(10-14)", "cells_in_the_ending": 1, "outer_planes_before_relaxing": "MoB₂, MoB₂ at 1.0 Å, MoB₂ at 2.4 Å", "on_the_relaxed_bare_face": "each element's outermost atom lies at a depth of 0.0 Å for B and 0.1 Å for Mo", "note": "The lattice lengths are the unstrained crystal's, and the bare levels the strained film's.", "bare_work_function_eV": 4.87}, "fit": "4 cells of MoB₂(10-14) on 4 of AlGaAs₂(100), with [12-3-1] along [010], in 90.7 Å² and 216 atoms; the film is strained by +1.1% and −4.4% in the plane and +0.8% along its normal", "values": {"electron_barrier_eV": 0.87, "hole_barrier_eV": 0.88, "work_of_separation_J_per_m2": 1.58, "shortest_distance_across_A": 2.11, "interface_dipole_eV": 0.33}, "standard_errors": {}, "definitions": {"electron_barrier_eV": "The substrate's conduction edge less the Fermi level.", "hole_barrier_eV": "The Fermi level less the substrate's valence edge.", "work_of_separation_J_per_m2": "The energy to part the interface into two relaxed slabs, with the film still strained.", "shortest_distance_across_A": "The shortest distance between an atom of the substrate and one of the film.", "interface_dipole_eV": "How far joining raises the film's levels against the substrate's, from where a common vacuum level puts them."}, "search": ["the learned potential PET-MAD, with D3's dispersion, relaxed 32 placings of 2 pairs of endings, and has a work of separation of 1.63 J/m² for this one", "AlGaAs₂ ends, before relaxing and in one cell of its face, in AlAs, GaAs at 2.0 Å", "MoB₂ ends, before relaxing and in one cell of its face, in MoB₂, MoB₂ at 1.0 Å, MoB₂ at 2.4 Å", "AlGaAs₂'s indices are on its ordered cell's axes, and its (100) is the (110) face of its parent zincblende"], "other_endings": ["in the same DFT with AlGaAs₂ ending in GaAs, AlAs at 2.0 Å, which ranks 0.19 J/m² behind: electron barrier 0.62 eV, hole barrier 1.13 eV, dipole +0.49 eV and work of separation 1.39 J/m², with a bare ionisation energy of 5.51 eV for AlGaAs₂ and B–As nearest across (its joined cell's furthest atom, of Ga, moved 0.76 Å)"], "bonding": "shortest distance across 2.11 Å (B–As, the film's atom first); contacts within 1.17 times their covalent radii and 0.7 Å of both atoms' shortest: B–As 3.3 per nm² at 2.11–2.38 Å, B–Al 4.4 per nm² at 2.14–2.34 Å, Mo–As 3.3 per nm² at 2.58–2.80 Å, Mo–Al 4.4 per nm² at 2.68–2.87 Å", "structure": {"cell_A": [[-7.992, 0.0, 0.0], [-3.996, -11.344, 0.0], [0.0, 0.0, 48.0]], "symbols": "Ga As Al As Ga As Al As Ga As Al As Ga As Al As Ga As Al As Ga As Al As Ga As Al As Ga As Al As Ga As Al As Ga As Al As Ga As Al As Ga As Al As Ga As Al As Ga As Al As Ga As Al As Ga As Al As Ga As Al As Ga As Al As Ga As Al As Ga As Al As Ga As Al As Ga As Al As Ga As Al As Ga As Al As B Mo B B Mo B B Mo B B Mo B B Mo B B Mo B B Mo B B Mo B B Mo B B Mo B B Mo B B Mo B B Mo B B Mo B B Mo B B Mo B B Mo B B Mo B B Mo B B Mo B B Mo B B Mo B B Mo B B Mo B B Mo B B Mo B B Mo B B Mo B B Mo B B Mo B B Mo B B Mo B B Mo B B Mo B B Mo B B Mo B B Mo B B Mo B B Mo B B Mo B", "substrate_atoms": 96, "positions_from_the_learned_potential_A": [[-7.99, -6.09, 7.53], [-6.0, -1.59, 6.83], [-5.99, -2.83, 8.97], [-7.99, -4.24, 9.08], [-7.99, -5.69, 11.08], [-5.99, -1.46, 11.04], [-5.99, -2.84, 13.06], [-7.99, -4.25, 13.06], [-7.99, -5.67, 15.06], [-5.99, -1.42, 15.06], [-5.99, -2.84, 17.06], [-7.99, -4.25, 17.06], [-7.99, -5.67, 19.05], [-5.99, -1.42, 19.05], [-5.99, -2.84, 21.05], [-7.99, -4.25, 21.05], [-7.99, -5.67, 23.05], [-5.99, -1.42, 23.05], [-5.99, -2.83, 25.07], [-8.0, -4.22, 25.07], [-8.03, -5.64, 27.06], [-6.03, -1.35, 27.07], [-5.99, -2.55, 29.19], [-7.77, -4.23, 29.1], [-4.0, -6.09, 7.53], [-2.0, -1.59, 6.83], [-2.0, -2.83, 8.97], [-4.0, -4.24, 9.08], [-3.99, -5.69, 11.08], [-2.0, -1.46, 11.04], [-2.0, -2.84, 13.06], [-4.0, -4.25, 13.06], [-4.0, -5.67, 15.06], [-2.0, -1.42, 15.06], [-2.0, -2.84, 17.06], [-4.0, -4.25, 17.06], [-4.0, -5.67, 19.05], [-2.0, -1.42, 19.05], [-2.0, -2.84, 21.05], [-4.0, -4.25, 21.05], [-4.0, -5.67, 23.05], [-2.0, -1.42, 23.05], [-1.99, -2.82, 25.04], [-3.99, -4.26, 25.03], [-4.0, -5.84, 26.91], [-1.91, -1.4, 27.07], [-2.06, -3.11, 28.82], [-4.21, -4.16, 28.56], [-4.0, -0.42, 7.53], [-6.0, -7.26, 6.83], [-5.99, -8.5, 8.97], [-7.99, -9.91, 9.08], [-3.99, -0.02, 11.08], [-5.99, -7.13, 11.04], [-5.99, -8.51, 13.06], [-7.99, -9.92, 13.06], [-4.0, 0.0, 15.06], [-5.99, -7.09, 15.06], [-5.99, -8.51, 17.06], [-7.99, -9.92, 17.06], [-4.0, 0.0, 19.05], [-5.99, -7.09, 19.05], [-5.99, -8.51, 21.05], [-7.99, -9.92, 21.05], [-4.0, 0.0, 23.05], [-5.99, -7.09, 23.05], [-6.04, -8.57, 24.96], [-8.01, -9.97, 25.08], [-3.97, -0.1, 27.04], [-6.1, -7.1, 26.87], [-6.2, -8.28, 28.93], [-7.92, -10.16, 29.14], [-7.99, -0.42, 7.53], [-9.99, -7.26, 6.83], [-9.99, -8.5, 8.97], [-4.0, -9.91, 9.08], [-7.99, -0.02, 11.08], [-9.99, -7.13, 11.04], [-9.99, -8.51, 13.06], [-4.0, -9.92, 13.06], [0.0, 0.0, 15.06], [-9.99, -7.09, 15.06], [-9.99, -8.51, 17.06], [-4.0, -9.92, 17.06], [0.0, 0.0, 19.05], [-9.99, -7.09, 19.05], [-9.99, -8.51, 21.05], [-4.0, -9.92, 21.05], [0.0, 0.0, 23.05], [-9.99, -7.09, 23.05], [-9.95, -8.48, 25.09], [-3.98, -9.86, 25.01], [-11.95, -11.25, 27.0], [-9.93, -7.16, 27.18], [-9.66, -8.24, 29.48], [-3.99, -9.42, 28.88], [-9.24, -5.43, 40.98], [-3.29, -6.22, 41.07], [-5.36, -7.0, 41.17], [-5.3, -5.41, 40.57], [-6.31, -3.38, 40.16], [-8.38, -4.16, 40.29], [-1.64, -3.63, 38.91], [-4.75, -7.25, 38.86], [-5.87, -5.17, 38.8], [-5.68, -3.63, 37.99], [-7.83, -4.39, 37.89], [-0.96, -2.31, 37.83], [-4.18, -7.47, 36.57], [-5.3, -5.4, 36.51], [-7.44, -6.16, 36.44], [-7.25, -4.61, 35.64], [-8.39, -2.54, 35.56], [-3.51, -6.14, 35.5], [-4.74, -5.63, 34.25], [-6.86, -6.38, 34.18], [-8.0, -4.31, 34.08], [-7.81, -2.78, 33.27], [-2.94, -6.37, 33.21], [-4.06, -4.31, 33.18], [-6.3, -6.63, 31.89], [-7.39, -4.56, 31.84], [-9.46, -5.36, 31.6], [-9.27, -3.79, 30.79], [-3.42, -4.56, 30.98], [-5.45, -5.35, 31.12], [-8.24, -2.59, 40.98], [-2.3, -3.38, 41.07], [-4.36, -4.16, 41.17], [-4.3, -2.57, 40.57], [-5.31, -0.55, 40.16], [-7.38, -1.32, 40.29], [-0.64, -0.79, 38.91], [-3.75, -4.41, 38.86], [-4.87, -2.34, 38.8], [-4.69, -0.79, 37.99], [-6.83, -1.55, 37.89], [-3.95, -10.82, 37.83], [-3.18, -4.63, 36.57], [-4.3, -2.56, 36.51], [-6.44, -3.33, 36.44], [-6.25, -1.78, 35.64], [-11.38, -11.05, 35.56], [-2.51, -3.31, 35.49], [-3.74, -2.79, 34.25], [-5.87, -3.55, 34.17], [-7.01, -1.48, 34.09], [-10.81, -11.28, 33.26], [-1.95, -3.53, 33.22], [-3.07, -1.48, 33.18], [-5.27, -3.77, 31.88], [-6.38, -1.73, 31.87], [-8.46, -2.51, 31.61], [-0.35, -0.96, 30.9], [-2.43, -1.7, 31.04], [-4.55, -2.46, 30.97], [-11.24, -11.1, 40.98], [-1.3, -0.54, 41.07], [-3.36, -1.33, 41.17], [-7.3, -11.08, 40.57], [-8.31, -9.06, 40.16], [-10.38, -9.83, 40.29], [-3.64, -9.3, 38.91], [-2.75, -1.58, 38.86], [-7.87, -10.84, 38.8], [-7.68, -9.3, 37.99], [-9.83, -10.06, 37.89], [-2.96, -7.98, 37.83], [-2.18, -1.8, 36.57], [-7.3, -11.07, 36.51], [-5.44, -0.49, 36.44], [-9.25, -10.29, 35.64], [-10.38, -8.22, 35.56], [-1.52, -0.47, 35.51], [-6.73, -11.3, 34.25], [-4.86, -0.72, 34.18], [-10.0, -9.99, 34.08], [-9.82, -8.45, 33.28], [-0.94, -0.7, 33.22], [-6.04, -9.97, 33.19], [-4.29, -0.95, 31.87], [-9.38, -10.21, 31.85], [-11.46, -11.05, 31.6], [-11.29, -9.5, 30.86], [-5.47, -10.27, 30.91], [-7.52, -11.0, 31.01], [-10.24, -8.26, 40.98], [-4.29, -9.05, 41.07], [-6.36, -9.84, 41.17], [-6.3, -8.24, 40.57], [-7.31, -6.22, 40.16], [-9.38, -6.99, 40.29], [-2.64, -6.46, 38.91], [-5.74, -10.08, 38.86], [-6.87, -8.01, 38.8], [-6.68, -6.46, 37.99], [-8.83, -7.22, 37.89], [-1.96, -5.15, 37.83], [-5.17, -10.3, 36.57], [-6.3, -8.23, 36.51], [-8.44, -9.0, 36.44], [-8.25, -7.45, 35.64], [-9.38, -5.38, 35.56], [-4.51, -8.98, 35.49], [-5.73, -8.46, 34.24], [-7.86, -9.23, 34.18], [-9.0, -7.14, 34.09], [-8.81, -5.6, 33.27], [-3.95, -9.21, 33.2], [-5.05, -7.15, 33.17], [-7.26, -9.46, 31.94], [-8.4, -7.4, 31.9], [-10.49, -8.19, 31.65], [-2.35, -6.62, 30.89], [-4.45, -7.41, 30.97], [-6.56, -8.12, 31.01]], "relaxed_positions_A": [[-7.99, -6.09, 7.53], [-6.0, -1.59, 6.83], [-5.99, -2.83, 8.97], [-7.99, -4.24, 9.08], [-7.99, -5.69, 11.08], [-5.99, -1.46, 11.04], [-5.99, -2.84, 13.06], [-7.99, -4.25, 13.06], [-7.99, -5.67, 15.06], [-5.99, -1.42, 15.06], [-5.99, -2.84, 17.06], [-7.99, -4.25, 17.06], [-7.99, -5.67, 19.05], [-5.99, -1.42, 19.05], [-5.99, -2.84, 21.05], [-7.99, -4.25, 21.05], [-7.99, -5.67, 23.05], [-5.99, -1.42, 23.05], [-5.98, -2.83, 25.07], [-7.99, -4.22, 25.05], [-8.0, -5.63, 27.05], [-6.01, -1.37, 27.07], [-5.99, -2.59, 29.18], [-7.77, -4.28, 29.12], [-4.0, -6.09, 7.53], [-2.0, -1.59, 6.83], [-2.0, -2.83, 8.97], [-4.0, -4.24, 9.08], [-3.99, -5.69, 11.08], [-2.0, -1.46, 11.04], [-2.0, -2.84, 13.06], [-4.0, -4.25, 13.06], [-4.0, -5.67, 15.06], [-2.0, -1.42, 15.06], [-2.0, -2.84, 17.06], [-4.0, -4.25, 17.06], [-4.0, -5.67, 19.05], [-2.0, -1.42, 19.05], [-2.0, -2.84, 21.05], [-4.0, -4.25, 21.05], [-4.0, -5.67, 23.05], [-2.0, -1.42, 23.05], [-1.98, -2.82, 25.05], [-3.97, -4.27, 25.03], [-3.99, -5.84, 26.94], [-1.86, -1.38, 27.06], [-1.97, -3.1, 28.81], [-4.12, -4.11, 28.55], [-4.0, -0.42, 7.53], [-6.0, -7.26, 6.83], [-5.99, -8.5, 8.97], [-7.99, -9.91, 9.08], [-3.99, -0.02, 11.08], [-5.99, -7.13, 11.04], [-5.99, -8.51, 13.06], [-7.99, -9.92, 13.06], [-4.0, 0.0, 15.06], [-5.99, -7.09, 15.06], [-5.99, -8.51, 17.06], [-7.99, -9.92, 17.06], [-4.0, 0.0, 19.05], [-5.99, -7.09, 19.05], [-5.99, -8.51, 21.05], [-7.99, -9.92, 21.05], [-4.0, 0.0, 23.05], [-5.99, -7.09, 23.05], [-6.02, -8.57, 24.98], [-7.99, -9.98, 25.07], [-3.94, -0.13, 27.03], [-6.08, -7.1, 26.88], [-6.17, -8.26, 28.96], [-7.87, -10.19, 29.13], [-7.99, -0.42, 7.53], [-9.99, -7.26, 6.83], [-9.99, -8.5, 8.97], [-4.0, -9.91, 9.08], [-7.99, -0.02, 11.08], [-9.99, -7.13, 11.04], [-9.99, -8.51, 13.06], [-4.0, -9.92, 13.06], [0.0, 0.0, 15.06], [-9.99, -7.09, 15.06], [-9.99, -8.51, 17.06], [-4.0, -9.92, 17.06], [0.0, 0.0, 19.05], [-9.99, -7.09, 19.05], [-9.99, -8.51, 21.05], [-4.0, -9.92, 21.05], [0.0, 0.0, 23.05], [-9.99, -7.09, 23.05], [-9.93, -8.48, 25.09], [-3.96, -9.86, 25.0], [-11.91, -11.22, 27.01], [-9.89, -7.14, 27.17], [-9.63, -8.2, 29.48], [-3.94, -9.43, 28.87], [-9.26, -5.43, 41.02], [-3.31, -6.21, 41.11], [-5.38, -7.0, 41.21], [-5.32, -5.4, 40.61], [-6.33, -3.38, 40.2], [-8.4, -4.15, 40.33], [-1.66, -3.62, 38.95], [-4.76, -7.24, 38.9], [-5.88, -5.17, 38.84], [-5.7, -3.62, 38.03], [-7.85, -4.38, 37.93], [-0.98, -2.31, 37.87], [-4.19, -7.46, 36.61], [-5.32, -5.39, 36.55], [-7.46, -6.16, 36.48], [-7.28, -4.61, 35.68], [-8.41, -2.53, 35.59], [-3.54, -6.13, 35.53], [-4.74, -5.64, 34.27], [-6.88, -6.38, 34.22], [-8.02, -4.31, 34.12], [-7.83, -2.78, 33.3], [-2.96, -6.38, 33.25], [-4.08, -4.31, 33.2], [-6.32, -6.64, 31.93], [-7.43, -4.56, 31.88], [-9.49, -5.35, 31.63], [-9.32, -3.79, 30.86], [-3.47, -4.57, 31.01], [-5.47, -5.37, 31.15], [-8.26, -2.59, 41.02], [-2.31, -3.38, 41.11], [-4.38, -4.16, 41.21], [-4.32, -2.57, 40.61], [-5.33, -0.55, 40.2], [-7.4, -1.32, 40.33], [-0.66, -0.79, 38.95], [-3.76, -4.41, 38.9], [-4.89, -2.33, 38.84], [-4.7, -0.79, 38.03], [-6.85, -1.55, 37.93], [-3.97, -10.82, 37.87], [-3.19, -4.63, 36.61], [-4.32, -2.56, 36.55], [-6.46, -3.32, 36.48], [-6.28, -1.78, 35.68], [-11.41, -11.04, 35.58], [-2.54, -3.3, 35.52], [-3.76, -2.8, 34.27], [-5.89, -3.56, 34.21], [-7.02, -1.48, 34.12], [-10.84, -11.28, 33.29], [-1.97, -3.54, 33.25], [-3.08, -1.48, 33.2], [-5.3, -3.79, 31.9], [-6.41, -1.73, 31.89], [-8.49, -2.51, 31.65], [-0.37, -0.95, 30.91], [-2.45, -1.68, 31.03], [-4.56, -2.48, 31.03], [-11.25, -11.1, 41.02], [-1.31, -0.54, 41.11], [-3.38, -1.33, 41.21], [-7.31, -11.08, 40.61], [-8.32, -9.05, 40.2], [-10.4, -9.83, 40.33], [-3.66, -9.3, 38.95], [-2.77, -1.57, 38.9], [-7.88, -10.84, 38.84], [-7.7, -9.3, 38.03], [-9.85, -10.06, 37.93], [-2.97, -7.98, 37.87], [-2.2, -1.79, 36.61], [-7.32, -11.07, 36.55], [-5.46, -0.49, 36.48], [-9.28, -10.28, 35.68], [-10.41, -8.21, 35.58], [-1.54, -0.46, 35.53], [-6.74, -11.31, 34.27], [-4.88, -0.72, 34.2], [-10.01, -9.99, 34.11], [-9.84, -8.45, 33.31], [-0.96, -0.71, 33.23], [-6.07, -9.98, 33.21], [-4.31, -0.96, 31.89], [-9.42, -10.2, 31.89], [-11.46, -11.06, 31.6], [-11.32, -9.5, 30.9], [-5.48, -10.26, 30.9], [-7.53, -11.0, 31.04], [-10.25, -8.26, 41.02], [-4.31, -9.05, 41.11], [-6.38, -9.83, 41.21], [-6.32, -8.24, 40.61], [-7.33, -6.22, 40.2], [-9.4, -6.99, 40.33], [-2.66, -6.46, 38.95], [-5.76, -10.08, 38.9], [-6.88, -8.01, 38.84], [-6.7, -6.46, 38.03], [-8.85, -7.22, 37.93], [-1.97, -5.14, 37.87], [-5.19, -10.3, 36.61], [-6.32, -8.23, 36.55], [-8.46, -8.99, 36.48], [-8.28, -7.45, 35.68], [-9.41, -5.37, 35.59], [-4.53, -8.97, 35.52], [-5.75, -8.47, 34.27], [-7.87, -9.24, 34.2], [-9.01, -7.15, 34.12], [-8.83, -5.6, 33.3], [-3.97, -9.21, 33.25], [-5.08, -7.14, 33.21], [-7.28, -9.46, 31.95], [-8.43, -7.4, 31.92], [-10.53, -8.19, 31.7], [-2.37, -6.62, 30.91], [-4.49, -7.4, 31.0], [-6.57, -8.11, 31.06]], "largest_force_eV_per_A": 0.063}, "run_times": ["structure search with the learned potential PET-MAD and D3 (216 atoms): 343 s on 16 vCPUs (AMD EPYC).", "r²SCAN+rVV10 potentials and edges of a bulk crystal in our DFT code (4 atoms): 7 s on 16 vCPUs (Intel Xeon).", "HSE06 band edges of a bulk crystal in our DFT code (4 atoms): 9 s on 16 vCPUs (AMD EPYC).", "r²SCAN+rVV10 relaxation of a slab in our DFT code, 5 runs (96 to 216 atoms): 55 to 662 s each on 16 vCPUs (AMD EPYC).", "r²SCAN+rVV10 single point of a slab in our DFT code, 2 runs (216 atoms): 269 to 283 s each on 60 vCPUs (AMD EPYC).", "r²SCAN+rVV10 single point of a slab in our DFT code, 3 runs (96 to 120 atoms): 77 to 192 s each on 16 vCPUs (AMD EPYC, Intel Xeon)."]}